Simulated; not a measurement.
{"material": "One layer of GaSe on one polar layer of α-In₂Se₃-type In₂Te₃, in both of its polarities", "series": ["One layer of a semiconductor on one of α-In₂Se₃-type In₂Te₃: the semiconductor, and with it the polar layer's strain changes", "One layer of GaSe on one polar layer: the polar layer, and with it that layer's strain changes"], "method": "Plane-wave PAW DFT in VASP, with static nuclei and a dipole correction, for a free-standing stack. It's relaxed in r²SCAN+rVV10 at 480 eV and 6×6 k-points, and again in each of rev-vdW-DF2 and optB86b-vdW, on that method's own lattice. The cell has 2×2 of the semiconductor, on its own lattice, over √3×√3 of the polar layer, which is strained to fit it. Their lattices are 30° apart. HSE06-D3(BJ) gives single points on the r²SCAN+rVV10 structures, at 350 eV and 3×3 k-points. Levels are generalised Kohn–Sham ones, on the mesh and the lines of symmetry, or for HSE06 on its mesh and at the main method's edges and valleys. Spin–orbit coupling is left out unless it's named, and starts with spin were tried in r²SCAN+rVV10. Each layer's type of structure is assumed, and it may never have been made in that form. In each polarity, every registry in which the layers share a threefold axis was roughly relaxed in rev-vdW-DF2, with the semiconductor as it is and turned by 60°, and all methods take the lowest. No lower symmetry was tried. The FFT grids are set by hand, so that compared runs share them, and VASP warns wherever one is under its accurate size.", "definitions": "The binding energy is against the layers alone on the same lattice, per area of one interface, and a spacing is between the facing planes of atoms. The potential's step is the electrostatic potential in the vacuum above less that below, and so is positive where the dipole points up. An electron's vacuum level is that much higher below than above. The polarisation is the dipole per area, which is ε₀ times the step. The moved electrons are those that cross the middle of a gap as the layers are put together. A layer's edge is its highest filled or lowest empty state that lies mostly on its atoms, and is null if under 70% of that state does, if it may be a nearly free state, if the filled and empty bands cross, or if none was among the calculated bands.", "known_errors": ["These junctions weren't checked against measurements. The polar layer's strain moves its band edges, and a real junction would have a moiré in its place.", "These methods' gaps, HSE06's included, are usually under a free layer's quasiparticle gap, so they can close the gap, and move charge across it, where a real junction wouldn't."], "layers_from_the_bottom": [{"layer": "α-In₂Se₃-type In₂Te₃", "structure": "of α-In₂Se₃'s type", "r²SCAN+rVV10": {"own_lattice_constant_A": 4.324, "strain_percent": 0.16, "size_of_its_own_step_V": 1.003}}, {"layer": "GaSe", "structure": "of GaSe's type", "r²SCAN+rVV10": {"own_lattice_constant_A": 3.751, "strain_percent": 0.0, "size_of_its_own_step_V": 0.0}}], "polarities": {"its dipole towards the semiconductor, which lies on its fourfold side": {"spacing_A": {"r²SCAN+rVV10": 3.69}, "potential's_step_V": {"r²SCAN+rVV10": 1.01, "HSE06-D3(BJ)": 1.041}, "electrons_moved_up_to_the_semiconductor_1e12_per_cm2": {"r²SCAN+rVV10": [-0.14]}, "gap_eV": {"r²SCAN+rVV10": 0.947, "HSE06": 1.23}, "valence_and_conduction_edges_against_the_vacuum_above_eV": {"r²SCAN+rVV10": [-4.795, -3.849], "HSE06": [-4.941, -3.711]}, "their_places_in_the_common_cell's_folded_zone": {"r²SCAN+rVV10": ["0.43 of the way from Γ to K, with 100% and 0% on the layers from the bottom", "Γ, with 70% and 30% on the layers from the bottom"], "HSE06": ["0.43 of the way from Γ to K, with 100% and 0% on the layers from the bottom", "Γ, with 74% and 26% on the layers from the bottom"]}, "alignment": {"r²SCAN+rVV10": "straddling, with the valence edge on the polar layer and the conduction edge on the polar layer", "HSE06": "straddling, with the valence edge on the polar layer and the conduction edge on the polar layer"}, "semiconductor's_valence_and_conduction_edges_over_the_polar_layer's_eV": {"r²SCAN+rVV10": [null, 0.349], "HSE06": [null, 0.379]}, "semiconductor's_edges_against_the_vacuum_below_the_polar_layer_eV": {"r²SCAN+rVV10": [null, -4.51], "HSE06": [null, -4.373]}}, "its dipole away from the semiconductor, which lies on its sixfold side": {"spacing_A": {"r²SCAN+rVV10": 3.63}, "potential's_step_V": {"r²SCAN+rVV10": -0.924, "HSE06-D3(BJ)": -0.954}, "electrons_moved_up_to_the_semiconductor_1e12_per_cm2": {"r²SCAN+rVV10": [-1.5]}, "gap_eV": {"r²SCAN+rVV10": 1.011, "HSE06": 1.329}, "valence_and_conduction_edges_against_the_vacuum_above_eV": {"r²SCAN+rVV10": [-5.747, -4.736], "HSE06": [-5.929, -4.6]}, "their_places_in_the_common_cell's_folded_zone": {"r²SCAN+rVV10": ["0.43 of the way from Γ to K, with 100% and 0% on the layers from the bottom", "M, with 99% and 1% on the layers from the bottom"], "HSE06": ["0.43 of the way from Γ to K, with 100% and 0% on the layers from the bottom", "Γ, with 96% and 4% on the layers from the bottom"]}, "alignment": {"r²SCAN+rVV10": "straddling, with the valence edge on the polar layer and the conduction edge on the polar layer", "HSE06": "straddling, with the valence edge on the polar layer and the conduction edge on the polar layer"}, "semiconductor's_valence_and_conduction_edges_over_the_polar_layer's_eV": {"r²SCAN+rVV10": [null, 1.28], "HSE06": [null, 1.292]}, "semiconductor's_edges_against_the_vacuum_below_the_polar_layer_eV": {"r²SCAN+rVV10": [null, -2.531], "HSE06": [null, -2.353]}}}, "changes_as_the_dipole_turns_towards_the_semiconductor": {"energy_meV_per_A2": {"r²SCAN+rVV10": 0.51, "HSE06-D3(BJ)": 0.78}, "methods_agree_on_the_lower_polarity": "yes", "potential's_step_V": {"r²SCAN+rVV10": 1.935, "HSE06-D3(BJ)": 1.995}, "mean_electrostatic_potential_at_the_semiconductor's_atoms_over_the_polar_layer's_V": {"r²SCAN+rVV10": 0.941, "HSE06": 0.978}, "semiconductor's_conduction_edge_over_the_polar_layer's_eV": {"r²SCAN+rVV10": -0.93, "HSE06": -0.914, "methods_agree_on_the_sign": "yes"}}, "r²SCAN+rVV10_structure_with_the_dipole_towards_the_semiconductor": {"cell_A": [[6.4967, -3.7509, 0.0], [6.4967, 3.7509, 0.0], [0.0, 0.0, 30.0]], "fractional_positions": {"Te": "0.6669 0.9998 0.2365; 0.0000 0.0000 0.3456; 0.6643 0.0023 0.4813; 0.9998 0.3333 0.2365; 0.3333 0.3333 0.3447; 0.0023 0.3334 0.4813; 0.3333 0.6669 0.2365; 0.6667 0.6667 0.3455; 0.3334 0.6643 0.4813", "In": "0.3333 0.9998 0.2853; 0.0000 0.0000 0.4363; 0.6669 0.3333 0.2853; 0.3333 0.3333 0.4353; 0.9998 0.6669 0.2853; 0.6667 0.6667 0.4363", "Se": "0.8357 0.8309 0.6051; 0.8341 0.8322 0.7634; 0.8309 0.3334 0.6051; 0.8322 0.3337 0.7634; 0.3334 0.8357 0.6051; 0.3337 0.8341 0.7634; 0.3333 0.3333 0.6041; 0.3333 0.3333 0.7637", "Ga": "0.0000 0.0000 0.6438; 0.0000 0.0000 0.7248; 0.0011 0.4977 0.6436; 0.0007 0.4986 0.7246; 0.5012 0.0011 0.6436; 0.5007 0.0007 0.7246; 0.4977 0.5012 0.6436; 0.4986 0.5007 0.7246"}}, "run_times": ["r²SCAN+rVV10 relaxation in VASP, 5 runs (4 to 5 atoms): 85 to 407 s each on 8 vCPUs (AMD EPYC, Intel Xeon).", "rev-vdW-DF2 relaxation in VASP, 3 runs (4 to 5 atoms): 65 to 240 s each on 8 vCPUs (AMD EPYC, Intel Xeon).", "rev-vdW-DF2 relaxation in VASP, 8 runs (31 atoms): 571 to 1,987 s each on 32 vCPUs (AMD EPYC, Intel Xeon).", "r²SCAN+rVV10 relaxation in VASP, 2 runs (31 atoms): 1,943 to 2,410 s each on 32 vCPUs (AMD EPYC, Intel Xeon).", "r²SCAN+rVV10 single point and bands in VASP, 2 runs (31 atoms): 2,036 to 4,363 s each on 32 vCPUs (AMD EPYC, Intel Xeon).", "r²SCAN+rVV10 single points in VASP (16 atoms): 995 s on 16 vCPUs (AMD EPYC).", "rev-vdW-DF2 single point and bands in VASP, 2 runs (31 atoms): 989 to 1,129 s each on 32 vCPUs (AMD EPYC, Intel Xeon).", "rev-vdW-DF2 single point and bands with spin–orbit coupling in VASP, 2 runs (31 atoms): 5,022 to 10,002 s each on 32 vCPUs (AMD EPYC).", "rev-vdW-DF2 single points in VASP (16 atoms): 391 s on 16 vCPUs (AMD EPYC).", "optB86b-vdW relaxation in VASP, 3 runs (4 to 5 atoms): 111 to 213 s each on 8 vCPUs (AMD EPYC, Intel Xeon).", "optB86b-vdW relaxation in VASP, 2 runs (31 atoms): 1,443 to 1,756 s each on 32 vCPUs (Intel Xeon).", "optB86b-vdW single point and bands in VASP, 2 runs (31 atoms): 1,110 to 1,598 s each on 32 vCPUs (AMD EPYC).", "optB86b-vdW single points in VASP (16 atoms): 356 s on 16 vCPUs (AMD EPYC).", "r²SCAN+rVV10 single points with spin in VASP, 2 runs (31 atoms): 2,809 to 3,108 s each on 32 vCPUs (AMD EPYC).", "r²SCAN+rVV10 single points of the layers, together and alone, in VASP, 2 runs (31 atoms): 1,175 to 2,375 s each on 32 vCPUs (AMD EPYC, Intel Xeon).", "HSE06-D3(BJ) single point in VASP, 2 runs (31 atoms): 3,666 to 4,372 s each on 32 vCPUs (AMD EPYC)."]}